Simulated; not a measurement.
{"series": "Diffusion of Rh along interfaces of Mo (bcc)", "what_changes": "the liner or cap", "about": "These values are gathered from the members' own records, and the series may have further members that aren't given here. A pair of members is compared in the methods that have both. The methods disagree on it if two put it in opposite orders, each by more than any stated margin, and it's otherwise too close to tell if one is within that margin. Signs are counted likewise. A percentage is null where the mean size is within the margin. Agreement between methods doesn't show that they're right.", "quantities": [{"quantity": "activation energy in the easiest direction, in eV", "methods_and_checks": ["r²SCAN forms and saddles in the DFT code, from a learned potential's search, with the other methods as single points on those structures, scaled to their own lattices. They're at 0 K, with one defect in a small periodic cell. Each activation energy counts from the lowest state in its own cell, so an interface that binds the mover can have a higher one than the crystal and still carry more. H, B, C, N and O were made to travel only as interstitials. Guests weren't tried inside the liner or cap. This sort missed its lab check, of activation energies along wires' interfaces. Differences between liners or caps were off by 0.39 eV, or 128% of their measured size. Real liners and caps are often amorphous, and ours are crystals."], "members": [{"member": "coincidence interface of Mo(001) with TiN(001)", "note": "For Rh as an interstitial, or on a site beside an interstitial Mo atom, at the interface: at its highest point in either direction the two sides have sheared by 0.5 Å, which one defect couldn't do to a wide interface, so that barrier may depend on the cell's width.", "r²SCAN": 3.73, "PBEsol": 3.67, "RPBE": 3.4}, {"member": "coincidence interface of Mo(110) with Ti-terminated TiN(111)", "r²SCAN": 3.85, "PBEsol": 3.73, "RPBE": 3.47}, {"member": "coincidence interface of Mo(110) with β-Si3N4(0001)", "r²SCAN": 4.24, "PBEsol": 4.18, "RPBE": 3.8}], "agreement": {"margin": 0.05, "all methods": {"on_each_member's_sign": {"agree": 3, "disagree": 0}, "on_each_pair's_order": {"agree": 3, "disagree": 0}}, "PBEsol against r²SCAN": {"on_each_member's_sign": {"agree": 3, "disagree": 0}, "on_each_pair's_order": {"agree": 3, "disagree": 0}, "mean_difference": -0.08, "mean_absolute_difference_as_percent_of_the_mean_size": 2.0, "mean_absolute_difference_in_changes_between_members_as_percent_of_their_mean_size": 11.8}, "RPBE against r²SCAN": {"on_each_member's_sign": {"agree": 3, "disagree": 0}, "on_each_pair's_order": {"agree": 3, "disagree": 0}, "mean_difference": -0.383, "mean_absolute_difference_as_percent_of_the_mean_size": 9.7, "mean_absolute_difference_in_changes_between_members_as_percent_of_their_mean_size": 21.6}}}, {"quantity": "segregation energy of the lowest state, in eV (negative where it's bound)", "methods_and_checks": ["r²SCAN forms and saddles in the DFT code, from a learned potential's search, with the other methods as single points on those structures, scaled to their own lattices. They're at 0 K, with one defect in a small periodic cell. Each activation energy counts from the lowest state in its own cell, so an interface that binds the mover can have a higher one than the crystal and still carry more. H, B, C, N and O were made to travel only as interstitials. Guests weren't tried inside the liner or cap. This sort missed its lab check, of activation energies along wires' interfaces. Differences between liners or caps were off by 0.39 eV, or 128% of their measured size. Real liners and caps are often amorphous, and ours are crystals."], "members": [{"member": "coincidence interface of Mo(001) with TiN(001)", "note": "For Rh as an interstitial, or on a site beside an interstitial Mo atom, at the interface: at its highest point in either direction the two sides have sheared by 0.5 Å, which one defect couldn't do to a wide interface, so that barrier may depend on the cell's width.", "r²SCAN": -2.61, "PBEsol": -2.4, "RPBE": -2.33}, {"member": "coincidence interface of Mo(110) with Ti-terminated TiN(111)", "r²SCAN": -0.77, "PBEsol": -0.72, "RPBE": -0.71}, {"member": "coincidence interface of Mo(110) with β-Si3N4(0001)", "r²SCAN": -1.82, "PBEsol": -1.71, "RPBE": -1.65}], "agreement": {"margin": 0.05, "all methods": {"on_each_member's_sign": {"agree": 3, "disagree": 0}, "on_each_pair's_order": {"agree": 3, "disagree": 0}}, "PBEsol against r²SCAN": {"on_each_member's_sign": {"agree": 3, "disagree": 0}, "on_each_pair's_order": {"agree": 3, "disagree": 0}, "mean_difference": 0.123, "mean_absolute_difference_as_percent_of_the_mean_size": 7.1, "mean_absolute_difference_in_changes_between_members_as_percent_of_their_mean_size": 8.7}, "RPBE against r²SCAN": {"on_each_member's_sign": {"agree": 3, "disagree": 0}, "on_each_pair's_order": {"agree": 3, "disagree": 0}, "mean_difference": 0.17, "mean_absolute_difference_as_percent_of_the_mean_size": 9.8, "mean_absolute_difference_in_changes_between_members_as_percent_of_their_mean_size": 12.0}}}, {"quantity": "activation energy in the easiest direction less the perfect crystal's, in eV", "methods_and_checks": ["r²SCAN forms and saddles in the DFT code, from a learned potential's search, with the other methods as single points on those structures, scaled to their own lattices. They're at 0 K, with one defect in a small periodic cell. Each activation energy counts from the lowest state in its own cell, so an interface that binds the mover can have a higher one than the crystal and still carry more. H, B, C, N and O were made to travel only as interstitials. Guests weren't tried inside the liner or cap. This sort missed its lab check, of activation energies along wires' interfaces. Differences between liners or caps were off by 0.39 eV, or 128% of their measured size. Real liners and caps are often amorphous, and ours are crystals."], "members": [{"member": "coincidence interface of Mo(001) with TiN(001)", "note": "For Rh as an interstitial, or on a site beside an interstitial Mo atom, at the interface: at its highest point in either direction the two sides have sheared by 0.5 Å, which one defect couldn't do to a wide interface, so that barrier may depend on the cell's width.", "r²SCAN": -0.15, "PBEsol": -0.04, "RPBE": -0.06}, {"member": "coincidence interface of Mo(110) with Ti-terminated TiN(111)", "r²SCAN": -0.02, "PBEsol": 0.03, "RPBE": 0.01}, {"member": "coincidence interface of Mo(110) with β-Si3N4(0001)", "r²SCAN": 0.36, "PBEsol": 0.48, "RPBE": 0.33}], "agreement": {"margin": 0.05, "all methods": {"on_each_member's_sign": {"agree": 1, "disagree": 0, "too_close_to_tell": 2}, "on_each_pair's_order": {"agree": 3, "disagree": 0}}, "PBEsol against r²SCAN": {"on_each_member's_sign": {"agree": 1, "disagree": 0, "too_close_to_tell": 2}, "on_each_pair's_order": {"agree": 3, "disagree": 0}, "mean_difference": 0.0933, "mean_absolute_difference_as_percent_of_the_mean_size": 52.8, "mean_absolute_difference_in_changes_between_members_as_percent_of_their_mean_size": 13.7}, "RPBE against r²SCAN": {"on_each_member's_sign": {"agree": 2, "disagree": 0, "too_close_to_tell": 1}, "on_each_pair's_order": {"agree": 3, "disagree": 0}, "mean_difference": 0.03, "mean_absolute_difference_as_percent_of_the_mean_size": 28.3, "mean_absolute_difference_in_changes_between_members_as_percent_of_their_mean_size": 23.5}}}, {"quantity": "activation energy of that mover's dilute flux in the easiest direction less the perfect crystal's, in eV (with the segregation energy counted)", "methods_and_checks": ["r²SCAN forms and saddles in the DFT code, from a learned potential's search, with the other methods as single points on those structures, scaled to their own lattices. They're at 0 K, with one defect in a small periodic cell. Each activation energy counts from the lowest state in its own cell, so an interface that binds the mover can have a higher one than the crystal and still carry more. H, B, C, N and O were made to travel only as interstitials. Guests weren't tried inside the liner or cap. This sort missed its lab check, of activation energies along wires' interfaces. Differences between liners or caps were off by 0.39 eV, or 128% of their measured size. Real liners and caps are often amorphous, and ours are crystals."], "members": [{"member": "coincidence interface of Mo(001) with TiN(001)", "note": "For Rh as an interstitial, or on a site beside an interstitial Mo atom, at the interface: at its highest point in either direction the two sides have sheared by 0.5 Å, which one defect couldn't do to a wide interface, so that barrier may depend on the cell's width.", "r²SCAN": -2.76, "PBEsol": -2.44, "RPBE": -2.39}, {"member": "coincidence interface of Mo(110) with Ti-terminated TiN(111)", "r²SCAN": -0.79, "PBEsol": -0.7, "RPBE": -0.71}, {"member": "coincidence interface of Mo(110) with β-Si3N4(0001)", "r²SCAN": -1.45, "PBEsol": -1.23, "RPBE": -1.32}], "agreement": {"margin": 0.05, "all methods": {"on_each_member's_sign": {"agree": 3, "disagree": 0}, "on_each_pair's_order": {"agree": 3, "disagree": 0}}, "PBEsol against r²SCAN": {"on_each_member's_sign": {"agree": 3, "disagree": 0}, "on_each_pair's_order": {"agree": 3, "disagree": 0}, "mean_difference": 0.21, "mean_absolute_difference_as_percent_of_the_mean_size": 12.6, "mean_absolute_difference_in_changes_between_members_as_percent_of_their_mean_size": 11.7}, "RPBE against r²SCAN": {"on_each_member's_sign": {"agree": 3, "disagree": 0}, "on_each_pair's_order": {"agree": 3, "disagree": 0}, "mean_difference": 0.193, "mean_absolute_difference_as_percent_of_the_mean_size": 11.6, "mean_absolute_difference_in_changes_between_members_as_percent_of_their_mean_size": 14.7}}}]}